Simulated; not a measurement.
{"formula": "YRh4Zn8", "space_group": "I4/mmm", "property": "Bader charges", "method": {"name": "r²SCAN, with Bader's analysis of the density", "program": "our DFT code", "known_error": "In our tests on over 100 crystals, our DFT code's and VASP's mean charges of an element differed by 0.01 e in the median, and by about 0.3 e at most, in perchlorates, where our DFT code's match a calculation with all the electrons."}, "notes": ["A Bader charge is not an oxidation state: in a salt it's usually smaller, and in an alloy it also counts how the atoms share the space.", "Our own script averages the atoms' charges, and gives any maximum of the density on a bond between two like atoms of a non-metal or metalloid to those atoms.", "Electrons between the atoms, as in an electride, count as an atom's unless the density has a maximum there."], "values": {"mean_charges_e": {"Y": 1.76, "Rh": -0.8, "Zn": 0.18}, "mean_basin_volumes_Å3": {"Y": 15.3, "Rh": 18.4, "Zn": 13.7}}, "structure": {"cell": {"a": 8.44, "c": 5.586}, "sites": [["Y", "2a", 0, 0, 0], ["Rh", "8f", 0.25, 0.25, 0.25], ["Zn", "8i", 0.3395, 0, 0], ["Zn", "8j", 0.2752, 0.5, 0]], "relaxed_in": "r²SCAN", "starting_structure": "a guess, made by putting other elements into a known structure and scaling its cell"}, "ground_state": {"method": "r²SCAN", "program": "our DFT code", "energy_above_hull_meV_per_atom": 31, "magnetic_order": "none"}, "run_times": {"this_property": ["Our DFT code, r²SCAN single point with Bader charges (13 atoms, 500 k-points): 73 s on 4 vCPUs (Intel Xeon)."]}}